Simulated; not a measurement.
{"formula": "BaSc2Ge3O10", "space_group": "P2_1/m", "property": "effective masses", "method": {"name": "r²SCAN without spin–orbit coupling or phonons, as the bare bands' conductivity masses, averaged over each edge's carriers at 300 K", "program": "The DFT code and BoltzTraP2 26.3.1", "known_error": "We have no test on bands as narrow as its holes', whose masses depend strongly on the functional, and whose real carriers often hop as small polarons, while in our tests the electrons' masses of 12 semiconductors were 8% off HSE06's."}, "notes": ["A carrier's mass is the harmonic mean over directions.", "The distance to the next band is the least at one k-point, among the states within 0.1 eV of the edge.", "Coordinates of k are in the reciprocal axes of the conventional cell.", "The remaining notes are on the crystal's structure and ground state.", "The gap in r²SCAN is typically 20 to 30% too narrow, by our tests."], "values": {"electron_mass_mₑ": 0.58, "electron_masses_by_direction_mₑ": {"along a": 0.49, "along b": 0.6, "normal to the ab plane": 0.69}, "electron_density_of_states_mass_mₑ": 0.57, "effective_density_of_conduction_states_at_300_K_per_cm3": 1.1e+19, "conduction_bottom_at": "Γ", "distance_to_the_next_conduction_band_eV": 0.59, "hole_mass_mₑ": 7.5, "hole_masses_by_direction_mₑ": {"at 3° from a": 5.2, "along b": 7.2, "at 3° from the normal to the ab plane": 14}, "hole_density_of_states_mass_mₑ": 8.2, "effective_density_of_valence_states_at_300_K_per_cm3": 5.9e+20, "valence_top_at": "zone-boundary point k = (0, 0, 0.5)", "distance_to_the_next_valence_band_eV": 0.0}, "structure": {"cell": {"a": 5.455, "b": 12.153, "c": 6.725, "beta": 107.66}, "sites": [["Ba", "2e", 0.2216, 0.25, 0.4681], ["Sc", "4f", 0.1408, 0.6043, 0.169], ["Ge", "2e", 0.4353, 0.25, 0.0204], ["Ge", "4f", 0.3028, 0.5434, 0.7011], ["O", "2e", 0.1229, 0.25, 0.8504], ["O", "2e", 0.7026, 0.25, 0.9314], ["O", "4f", 0.1122, 0.5344, 0.8704], ["O", "4f", 0.122, 0.606, 0.4709], ["O", "4f", 0.4394, 0.1378, 0.1873], ["O", "4f", 0.4707, 0.0767, 0.695]], "relaxed_in": "r²SCAN", "starting_structure": "a guess, made by putting other elements into another crystal's structure, and relaxing or resizing it with learned potentials"}, "ground_state": {"method": "r²SCAN", "program": "dft", "energy_above_hull_meV_per_atom": 0, "magnetic_order": "none"}, "run_times": {"this_property": ["r²SCAN single point with band energies, 6 runs (32 atoms, 24 k-points): from 12 s (bands at 28 k-points) to 74 s (bands at 320 k-points) on 16 vCPUs (AMD EPYC), summing to 4.0 min.", "r²SCAN single point with band energies (32 atoms, 24 k-points, bands at 1 k-point): 23 s on 4 vCPUs (AMD EPYC).", "BoltzTraP2, band interpolation and Boltzmann transport (32 atoms, 10 bands, 540 irreducible k-points): 19 s on 4 vCPUs (AMD EPYC).", "Together these used 67 vCPU-minutes."]}}